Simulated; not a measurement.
{"formula": "ZrP2S8", "space_group": "P-4n2", "property": "Bader charges", "method": {"name": "r²SCAN+rVV10, with Bader's analysis of the density", "program": "our DFT code", "known_error": "In our tests on over 100 crystals, our DFT code's and VASP's mean charges of an element differed by 0.01 e in the median, and by about 0.3 e at most, in perchlorates, where our DFT code's match a calculation with all the electrons."}, "notes": ["Sites are numbered by element in the order of the structure's list, and are given only where an element's atoms differ by 0.05 e or more.", "A Bader charge is not an oxidation state: in a salt it's usually smaller, and in an alloy it also counts how the atoms share the space.", "Our own script averages the atoms' charges, and gives any maximum of the density on a bond between two like atoms of a non-metal or metalloid to those atoms.", "The remaining notes are on the crystal's structure and ground state.", "The gap in r²SCAN+rVV10 is typically 20 to 30% too narrow, by our tests."], "structure": {"cell": {"a": 12.437, "c": 7.184}, "sites": [["Zr", "4f", 0.0958, 0.4042, 0.25], ["P", "8i", 0.0743, 0.168, 0.0764], ["S", "8i", 0.0055, 0.7834, 0.3007], ["S", "8i", 0.0197, 0.8572, 0.8359], ["S", "8i", 0.0567, 0.5606, 0.4906], ["S", "8i", 0.1848, 0.2746, -0.0044]], "relaxed_in": "r²SCAN+rVV10", "starting_structure": "a guess, made by putting other elements into another crystal's structure, and relaxing or resizing it with learned potentials"}, "values": {"mean_charges_e": {"Zr": 2.09, "P": 1.62, "S": -0.67}, "charges_of_unlike_sites_e": {"S1": -0.84, "S2": -0.55, "S3": -0.47, "S4": -0.81}, "mean_basin_volumes_Å3": {"Zr": 12.2, "P": 9.9, "S": 30.2}}, "ground_state": {"method": "r²SCAN+rVV10", "program": "our DFT code", "energy_above_hull_meV_per_atom": 3, "magnetic_order": "none"}, "run_times": {"this_property": ["Our DFT code, r²SCAN+rVV10 single point with Bader charges (44 atoms, 54 k-points): 51 s on 16 vCPUs (AMD EPYC)."]}}